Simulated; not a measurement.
{"material": "Pbcn Mo₂C(101) on R-3m KErS₂(0001)", "family": "metals on semiconductors and insulators", "design": {"substrate": "KErS2", "film": "Mo2C", "fit": 1}, "method": "One abrupt interface between two stoichiometric slabs in vacuum, at 0 K, with the film strained to the substrate. Indices are on the axes of each space group's standard setting. Each crystal was relaxed beforehand in r²SCAN+rVV10 in VASP. The learned potential PET-MAD ranked its faces and endings, and with D3 chose the arrangement, and but for magnetic metals and some other magnets set the film's thinning and inner displacements and each slab's far face, which DFT holds as they are. r²SCAN+rVV10 in our DFT code (PAW, 480 eV, dipole correction) relaxed up to 6 Å on each side of the interface, and the same atoms of each slab alone, for up to three pairs of endings. The values are those of the pair with the highest work of separation less the cost of its two cuts, which is the potential's less what the bare slabs gain in DFT. Band edges are those of the unstrained bulk crystals in HSE06, plus any spin–orbit shift from r²SCAN in VASP, lined up by the atoms' potentials in each slab's middle, and followed to the interface along any field there.", "check_against_measurements": {"summary": "The barriers were compared with published measurements on 249 pairs, whatever face was measured and with a pair's two barriers related by its measured gap, and were 0.45 eV off for electrons and 0.53 for holes (root mean square), with the largest misses on wide gaps. Their differences between two substrates under one metal beat predicting none, though for electrons only narrowly without the gaps of over 5 eV, but those between two metals on one substrate didn't: they were 0.44 eV off against 0.38, though 70% of those measured at 0.2 eV or more had the right sign. The works were compared with those of 62 pairs, mostly from liquid drops on ceramics or glass and then raised by 28% (the median by which the solid metals' calculated surface energies exceed their liquids' measured surface tensions), and were 0.76 J/m² too high on average, most of all on nitrides, SiC and diamond, and their differences were worse than predicting none (1.04 against 0.54 J/m²). The dipole is unchecked. Where two metals' barriers were calculated to differ by 0.65 eV or more, the measured difference was typically a third of that, so a ranking of metals is the calculation's, and may not hold in real contacts. The 25 electron barriers that were calculated at 0.6 eV or less, with 1.5 eV or more for holes, were 0.5 eV too low on average. About a fifth of the library was added after this comparison: most of its magnets, ordered alloys and semimetals, every crystal of over 24 atoms, and those with Pr, Nd or a noble gas. Eleven electron barriers with those metals, seven of them Cr's, were then 0.77 eV off, or 0.43 without Cr on BN, which was 2.2 eV too low. Three more were stopped unfinished.", "properties": {"electron barrier": {"bar": "missed, with an error in a change of substrate of 0.63 eV, against a bar of 0.40 and 1.31 for predicting no change", "least_change_taken_as_resolved": "0.65 eV"}, "hole barrier": {"bar": "missed, with an error in a change of substrate of 0.80 eV, against a bar of 0.40 and 1.71 for predicting no change", "least_change_taken_as_resolved": "0.8 eV"}}, "failed": {"a barrier's change between two metals on one substrate": "an error of 0.44 eV, against a bar of 0.40 and 0.38 for predicting no change", "work of separation": "an error in a change of 1.04 J/m², against a bar of 0.45 and 0.54 for predicting no change"}}, "known_limit": "Against measurements of liquid metals on crystals with a gap, this method's works of separation did worse than predicting no change. They are those of ideal, clean faces, and can be many times the measured ones, above all on diamond, SiC and nitrides. Where our DFT code holds a lanthanide's 4f shell in the core, it uses pslibrary's PAW files with an added f projector. That projector was set by agreement with VASP, so a repeat in VASP isn't wholly independent.", "warnings": ["The 4f electrons of Er are held in the core, as for a trivalent atom, by pslibrary's PAW files with an added f projector that was set by agreement with VASP.", "Nothing tests how far the two crystals would react in time, or whether this interface could be grown. Other faces, endings or oxygen contents can give very different values."], "caution": "Some of these results are doubtful; see the notes after them.", "substrate": {"formula": "KErS2", "space_group": "R-3m", "lattice_lengths_A": [3.98, 3.98, 21.797], "face": "(0001)", "cells_in_the_ending": 2, "outer_planes_before_relaxing": "K, S₂ at 2.2 Å", "on_the_relaxed_bare_face": "each element's outermost atom lies at a depth of 0.0 Å for K, 1.8 Å for S and 3.3 Å for Er", "hse06_gap_eV": 3.2, "r2scan_rvv10_gap_without_spin_orbit_coupling_eV": 2.67, "spin_orbit_coupling_included": true, "bare_ionisation_energy_eV": 2.26, "bare_electron_affinity_eV": -0.94}, "film": {"formula": "Mo2C", "space_group": "Pbcn", "lattice_lengths_A": [4.721, 6.046, 5.207], "face": "(101)", "cells_in_the_ending": 1, "outer_planes_before_relaxing": "Mo, Mo₂C₂ at 1.3 Å, Mo₂ at 1.7 Å, Mo₂C₂ at 3.1 Å (the cut goes through a plane of Mo₂C₂, and leaves it partly filled, with Mo)", "on_the_relaxed_bare_face": "each element's outermost atom lies at a depth of 0.0 Å for Mo and 0.7 Å for C", "note": "The lattice lengths are the unstrained crystal's, and the bare levels the strained film's.", "bare_work_function_eV": 4.05}, "fit": "2 cells of Mo₂C(101) on 6 of KErS₂(0001), with [10-1] along [1-100], in 82.3 Å² and 156 atoms; the film is strained by −1.3% and −1.9% in the plane and +1.5% along its normal", "values": {"electron_barrier_eV": 1.27, "hole_barrier_eV": 1.93, "work_of_separation_J_per_m2": 0.73, "shortest_distance_across_A": 2.65, "interface_dipole_eV": 3.72}, "standard_errors": {}, "definitions": {"electron_barrier_eV": "The substrate's conduction edge less the Fermi level.", "hole_barrier_eV": "The Fermi level less the substrate's valence edge.", "work_of_separation_J_per_m2": "The energy to part the interface into two relaxed slabs, with the film still strained.", "shortest_distance_across_A": "The shortest distance between an atom of the substrate and one of the film.", "interface_dipole_eV": "How far joining raises the film's levels against the substrate's, from where a common vacuum level puts them."}, "search": ["the learned potential PET-MAD, with D3's dispersion, relaxed 48 placings of 3 pairs of endings, and has a work of separation of 0.70 J/m² for this one", "KErS₂(0001) is made neutral by a partly filled outer plane, and ends, before relaxing and in 2 cells of its face, in K, S₂ at 2.2 Å", "Mo₂C ends, before relaxing and in one cell of its face, in Mo, Mo₂C₂ at 1.3 Å, Mo₂ at 1.7 Å, Mo₂C₂ at 3.1 Å (the cut goes through a plane of Mo₂C₂, and leaves it partly filled, with Mo)", "the potential has no spin, and was given Y in place of Er"], "other_endings": ["in the same DFT with Mo₂C ending in Mo₂C₂, Mo₂ at 0.6 Å, Mo₂C₂ at 1.9 Å, Mo₂ at 2.3 Å, which ranks 0.14 J/m² behind: electron barrier 2.83 eV, hole barrier 0.37 eV, dipole +2.51 eV and work of separation 0.49 J/m², with a bare work function of 4.40 eV for Mo₂C and C–K nearest across (its joined cell's furthest atom, of K, moved 0.48 Å)", "in the same DFT with Mo₂C ending in MoC₂, Mo₂ at 0.5 Å, Mo₂C₂ at 1.9 Å, Mo₂ at 2.3 Å (the cut goes through a plane of Mo₂C₂, and leaves it partly filled, with MoC₂), which ranks 0.37 J/m² behind: electron barrier 2.90 eV, hole barrier 0.29 eV, dipole +2.48 eV and work of separation 0.38 J/m², with a bare work function of 4.44 eV for Mo₂C and C–K nearest across (its joined cell's furthest atom, of K, moved 0.39 Å; less sure, for charge in r²SCAN's own bands)"], "bonding": "shortest distance across 2.65 Å (Mo–S, the film's atom first); contacts within 1.17 times their covalent radii and 0.7 Å of both atoms' shortest: Mo–S 2.4 per nm² at 2.65–2.78 Å, C–K 2.4 per nm² at 2.66–2.77 Å, Mo–K 10.9 per nm² at 3.21–3.88 Å", "structure": {"cell_A": [[-5.969, -3.446, 0.0], [5.969, -10.339, 0.0], [0.0, 0.0, 48.0]], "symbols": "K S S Er Er S S K K S S Er Er S S K K S S Er Er S S K K S S Er Er S S K K S S Er Er S S K K S S Er Er S S K K S S Er Er S S K K S S Er Er S S K K S S Er Er S S K Mo C C Mo Mo Mo Mo C C Mo Mo Mo Mo C C Mo Mo Mo Mo C C Mo Mo Mo Mo C C Mo Mo Mo Mo C C Mo Mo Mo Mo C C Mo Mo Mo Mo C C Mo Mo Mo Mo C C Mo Mo Mo Mo C C Mo Mo Mo Mo C C Mo Mo Mo Mo C C Mo Mo Mo Mo C C Mo Mo Mo Mo C C Mo Mo Mo", "substrate_atoms": 72, "positions_from_the_learned_potential_A": [[-0.02, -6.91, 6.75], [-1.99, -8.04, 8.64], [1.99, -8.04, 8.61], [2.0, -5.74, 10.11], [-0.02, -9.2, 10.14], [0.01, -6.88, 11.63], [3.97, -6.9, 11.63], [1.99, -8.04, 13.77], [-1.99, -8.04, 13.77], [0.0, -9.19, 15.94], [1.99, -5.74, 15.94], [-1.99, -10.34, 17.4], [0.0, -6.89, 17.4], [1.99, -8.04, 18.87], [-1.99, -8.04, 18.87], [1.99, -5.74, 21.04], [0.0, -9.19, 21.04], [0.07, -6.9, 23.25], [3.93, -6.94, 23.24], [-2.03, -8.03, 24.65], [2.01, -8.04, 24.8], [2.01, -5.63, 26.47], [-0.08, -9.23, 26.01], [-0.25, -7.06, 27.81], [-2.01, -3.46, 6.75], [-3.98, -4.59, 8.64], [-0.0, -4.6, 8.61], [0.01, -2.29, 10.11], [-2.01, -5.75, 10.14], [-1.98, -3.44, 11.63], [1.98, -3.45, 11.63], [0.0, -4.6, 13.77], [-3.98, -4.6, 13.77], [-1.99, -5.74, 15.94], [0.0, -2.3, 15.94], [-3.98, -6.89, 17.4], [-1.99, -3.45, 17.4], [0.0, -4.6, 18.87], [-3.98, -4.6, 18.87], [0.0, -2.3, 21.04], [-1.99, -5.74, 21.04], [-1.96, -3.43, 23.15], [1.98, -3.49, 23.12], [-4.0, -4.61, 24.6], [0.0, -4.56, 24.7], [0.06, -2.28, 26.12], [-2.04, -5.71, 26.04], [-1.89, -3.45, 27.97], [1.97, -10.35, 6.75], [0.0, -11.49, 8.64], [3.98, -11.49, 8.61], [3.99, -9.18, 10.11], [1.97, -12.65, 10.14], [2.0, -10.33, 11.63], [5.96, -10.35, 11.63], [3.98, -11.49, 13.77], [0.0, -11.49, 13.77], [1.99, -12.64, 15.94], [3.98, -9.19, 15.94], [0.0, -13.79, 17.4], [1.99, -10.34, 17.4], [3.98, -11.49, 18.87], [0.0, -11.49, 18.87], [3.98, -9.19, 21.04], [1.99, -12.64, 21.04], [2.02, -10.3, 23.27], [5.92, -10.32, 23.14], [0.0, -11.55, 24.69], [-1.95, -1.18, 24.74], [4.09, -9.28, 26.55], [-3.97, -2.37, 26.09], [1.63, -10.47, 27.87], [3.0, -6.09, 41.12], [1.1, -5.5, 41.25], [-1.22, -8.55, 41.05], [0.47, -7.47, 40.7], [-0.72, -4.94, 40.56], [-2.02, -7.14, 39.61], [-3.56, -4.62, 39.49], [-4.0, -6.61, 39.42], [-1.77, -3.6, 39.31], [0.01, -2.54, 39.1], [1.48, -5.15, 39.11], [-1.15, -4.97, 37.84], [0.34, -7.57, 37.81], [-1.65, -6.97, 37.57], [2.1, -6.54, 37.58], [-2.06, -9.01, 37.3], [-3.64, -6.43, 37.25], [1.24, -5.3, 36.09], [-0.3, -2.74, 36.06], [-0.75, -4.77, 35.79], [-4.49, -5.17, 35.8], [-2.73, -4.13, 35.52], [-1.28, -6.76, 35.5], [-3.85, -6.54, 34.31], [-2.4, -9.18, 34.29], [1.59, -5.08, 34.03], [-0.64, -8.11, 34.03], [1.15, -7.11, 33.75], [-0.39, -4.54, 33.72], [-1.48, -6.84, 32.56], [-3.05, -4.26, 32.47], [-3.49, -6.31, 32.25], [-1.22, -3.32, 32.17], [0.5, -2.17, 31.93], [1.99, -4.89, 31.97], [-0.44, -4.78, 30.86], [0.84, -7.19, 30.92], [-1.13, -6.68, 30.36], [2.66, -6.36, 30.34], [-1.51, -8.76, 30.41], [-3.11, -6.31, 30.24], [1.9, -4.96, 29.15], [0.02, -0.92, 41.12], [4.08, -10.67, 41.25], [-4.2, -3.38, 41.05], [-2.51, -2.3, 40.7], [2.26, -10.11, 40.56], [0.96, -12.31, 39.61], [-0.57, -9.79, 39.49], [-1.01, -11.78, 39.42], [1.21, -8.77, 39.31], [2.99, -7.71, 39.1], [4.46, -10.31, 39.11], [1.83, -10.14, 37.84], [-2.64, -2.4, 37.81], [1.33, -12.14, 37.57], [-0.88, -1.37, 37.58], [-5.05, -3.84, 37.3], [-0.65, -11.6, 37.25], [4.23, -10.47, 36.09], [2.68, -7.91, 36.06], [2.24, -9.94, 35.79], [-1.51, -10.34, 35.8], [0.25, -9.3, 35.52], [1.7, -11.93, 35.5], [-0.85, -11.72, 34.34], [-5.37, -4.02, 34.28], [4.59, -10.28, 34.04], [-3.61, -2.95, 34.02], [-1.82, -1.97, 33.72], [2.61, -9.72, 33.74], [1.51, -12.01, 32.56], [-0.05, -9.44, 32.53], [-0.51, -11.49, 32.3], [1.78, -8.49, 32.25], [3.49, -7.33, 32.02], [4.99, -10.07, 31.98], [2.52, -9.91, 30.88], [-2.18, -1.97, 30.9], [1.82, -11.8, 30.35], [-0.38, -1.13, 30.28], [-4.57, -3.52, 30.38], [-0.19, -11.43, 30.31], [4.76, -9.98, 29.16]], "relaxed_positions_A": [[-0.02, -6.91, 6.75], [-1.99, -8.04, 8.64], [1.99, -8.04, 8.61], [2.0, -5.74, 10.11], [-0.02, -9.2, 10.14], [0.01, -6.88, 11.63], [3.97, -6.9, 11.63], [1.99, -8.04, 13.77], [-1.99, -8.04, 13.77], [0.0, -9.19, 15.94], [1.99, -5.74, 15.94], [-1.99, -10.34, 17.4], [0.0, -6.89, 17.4], [1.99, -8.04, 18.87], [-1.99, -8.04, 18.87], [1.99, -5.74, 21.04], [0.0, -9.19, 21.04], [0.08, -6.89, 23.28], [3.93, -6.93, 23.28], [-2.01, -8.01, 24.65], [2.01, -8.06, 24.77], [2.01, -5.56, 26.49], [-0.06, -9.24, 25.95], [-0.25, -7.1, 27.79], [-2.01, -3.46, 6.75], [-3.98, -4.59, 8.64], [-0.0, -4.6, 8.61], [0.01, -2.29, 10.11], [-2.01, -5.75, 10.14], [-1.98, -3.44, 11.63], [1.98, -3.45, 11.63], [0.0, -4.6, 13.77], [-3.98, -4.6, 13.77], [-1.99, -5.74, 15.94], [0.0, -2.3, 15.94], [-3.98, -6.89, 17.4], [-1.99, -3.45, 17.4], [0.0, -4.6, 18.87], [-3.98, -4.6, 18.87], [0.0, -2.3, 21.04], [-1.99, -5.74, 21.04], [-1.96, -3.43, 23.15], [2.0, -3.49, 23.15], [-3.99, -4.6, 24.6], [-0.0, -4.53, 24.67], [0.07, -2.27, 26.05], [-2.03, -5.7, 26.0], [-1.86, -3.42, 27.95], [1.97, -10.35, 6.75], [0.0, -11.49, 8.64], [3.98, -11.49, 8.61], [3.99, -9.18, 10.11], [1.97, -12.65, 10.14], [2.0, -10.33, 11.63], [5.96, -10.35, 11.63], [3.98, -11.49, 13.77], [0.0, -11.49, 13.77], [1.99, -12.64, 15.94], [3.98, -9.19, 15.94], [0.0, -13.79, 17.4], [1.99, -10.34, 17.4], [3.98, -11.49, 18.87], [0.0, -11.49, 18.87], [3.98, -9.19, 21.04], [1.99, -12.64, 21.04], [2.03, -10.29, 23.28], [5.93, -10.32, 23.15], [0.02, -11.55, 24.67], [-1.94, -1.18, 24.7], [4.13, -9.29, 26.5], [-3.95, -2.36, 26.02], [1.67, -10.45, 27.83], [2.97, -6.11, 41.12], [1.07, -5.52, 41.25], [-1.25, -8.56, 41.05], [0.44, -7.48, 40.7], [-0.75, -4.96, 40.56], [-2.06, -7.16, 39.61], [-3.59, -4.64, 39.48], [-4.03, -6.62, 39.42], [-1.8, -3.62, 39.31], [-0.03, -2.56, 39.09], [1.45, -5.16, 39.11], [-1.18, -4.98, 37.84], [0.31, -7.58, 37.81], [-1.69, -6.98, 37.57], [2.07, -6.55, 37.57], [-2.09, -9.02, 37.3], [-3.67, -6.45, 37.25], [1.21, -5.32, 36.08], [-0.33, -2.75, 36.06], [-0.78, -4.78, 35.79], [-4.52, -5.18, 35.79], [-2.76, -4.14, 35.52], [-1.31, -6.77, 35.5], [-3.88, -6.54, 34.29], [-2.44, -9.2, 34.3], [1.57, -5.1, 34.02], [-0.68, -8.13, 34.01], [1.11, -7.12, 33.71], [-0.41, -4.53, 33.71], [-1.52, -6.84, 32.53], [-3.08, -4.29, 32.47], [-3.52, -6.31, 32.19], [-1.24, -3.34, 32.18], [0.47, -2.16, 31.91], [1.94, -4.88, 31.96], [-0.47, -4.82, 30.91], [0.8, -7.21, 30.91], [-1.14, -6.68, 30.26], [2.61, -6.35, 30.34], [-1.54, -8.74, 30.44], [-3.13, -6.33, 30.19], [1.95, -4.98, 29.08], [-0.02, -0.94, 41.12], [4.05, -10.69, 41.25], [-4.23, -3.39, 41.05], [-2.54, -2.31, 40.7], [2.23, -10.13, 40.56], [0.93, -12.33, 39.61], [-0.61, -9.81, 39.48], [-1.05, -11.79, 39.42], [1.18, -8.79, 39.31], [2.96, -7.72, 39.09], [4.43, -10.33, 39.11], [1.8, -10.15, 37.84], [-2.68, -2.41, 37.81], [1.3, -12.15, 37.57], [-0.91, -1.38, 37.57], [-5.08, -3.86, 37.3], [-0.69, -11.62, 37.25], [4.2, -10.49, 36.08], [2.65, -7.92, 36.06], [2.2, -9.95, 35.79], [-1.54, -10.35, 35.79], [0.22, -9.31, 35.52], [1.67, -11.94, 35.5], [-0.89, -11.73, 34.33], [-5.4, -4.04, 34.29], [4.56, -10.29, 34.03], [-3.65, -2.97, 33.99], [-1.86, -1.96, 33.69], [2.58, -9.71, 33.72], [1.48, -12.01, 32.53], [-0.09, -9.47, 32.53], [-0.52, -11.49, 32.26], [1.73, -8.51, 32.25], [3.46, -7.36, 32.0], [4.92, -10.04, 31.98], [2.48, -9.95, 30.94], [-2.2, -2.0, 30.89], [1.84, -11.82, 30.23], [-0.44, -1.08, 30.27], [-4.59, -3.5, 30.41], [-0.17, -11.41, 30.27], [4.74, -9.89, 29.15]], "largest_force_eV_per_A": 0.017}, "notes_on_the_results": {"warnings": ["The slab of KErS₂ carries a field, by which its levels are put 0.27 eV lower at the interface than in its middle. The values are less sure for that.", "KErS₂'s bare levels, and so the dipole, are those of its partly filled plane, and may be far from a real surface's. So may the line-up, where the crystals hardly bond."]}, "run_times": ["structure search with the learned potential PET-MAD and D3 (156 atoms): 265 s on 16 vCPUs (AMD EPYC).", "r²SCAN+rVV10 potentials and edges of a bulk crystal in our DFT code (4 atoms): 4 s on 16 vCPUs (AMD EPYC).", "HSE06 band edges of a bulk crystal in our DFT code (4 atoms): 20 s on 16 vCPUs (AMD EPYC).", "r²SCAN+rVV10 relaxation of a slab in our DFT code, 6 runs (72 to 156 atoms): 95 to 1,240 s each on 16 vCPUs (Intel Xeon).", "r²SCAN+rVV10 single point of a slab in our DFT code, 2 runs (156 atoms): 527 to 660 s each on 60 vCPUs (Intel Xeon).", "r²SCAN+rVV10 single point of a slab in our DFT code, 4 runs (72 to 84 atoms): 98 to 194 s each on 16 vCPUs (Intel Xeon).", "r²SCAN+rVV10 relaxation of a slab in our DFT code, 2 runs (156 atoms): 8,063 to 9,107 s each on 16 vCPUs (Intel Xeon).", "r²SCAN+rVV10 single point of a slab in our DFT code (156 atoms): 16,146 s on 60 vCPUs (Intel Xeon)."]}